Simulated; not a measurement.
{"capacitor": "A film of wurtzite AlN (0001), 8 cation planes thick, at the polar bulk's lattice, between W(110) electrodes, polarised upwards, with one N vacancy in the layer of cation plane 6", "model": "It's a periodic stack at 0 K, which starts as one domain with abrupt, coherent interfaces, though the search may move their outermost anions. One slab of the electrode joins the film's top to the next image's bottom, which shorts the capacitor. The cell's area is 41.6 Å², each plane has 5 of the film's cations, and the electrodes are strained onto it. Unless a change is named, the film starts stoichiometric, in whole bilayers. Polarisation is counted from the flat, layered form's, so it points to the metal-polar face.", "method": "Plane-wave PAW DFT in VASP 6.6.1 at 520 eV, with 4 irreducible k-points, Gaussian smearing of 0.15 eV and no spin. For each face the learned potential PET-MAD proposed structures, from a basin-hopping search of the registry and the outermost atoms' places, at one orientation of the electrode. Where it found several low ones, they were ranked by three DFT steps each, in a film of 6 cation planes whose middle was held as in the bulk. The whole stack's atoms and its third cell vector were then relaxed in r²SCAN+rVV10, with PET-MAD proposing the steps. Every other method is a single point on that structure. In that relaxed stack PET-MAD tried 5 anions to take. After three DFT steps its best starts had 0.00 eV and 0.00 eV (from the unrelaxed site) over the one that was relaxed in r²SCAN+rVV10, as a neutral cell. The defect repeats every 42 Å² (2.4×10¹⁴ cm⁻²), with its nearest image 5.4 Å away. A defect can trade electrons with the electrodes, and a charged one is then a sheet of charge, which can cost more than a dilute one would. The N goes to N₂ at 0 K, with no zero-point energy or correction of the molecule's binding. Where atoms took each other's sites, the defect is given where it ended. The emptied site is carried with the cation planes beside it. The bands' shifts are those of the electrostatic potential at the cations. A barrier is the distance from the Fermi level to the film's band edge, extrapolated to its outermost cations along the straight line of the electrostatic potential at its middle's atoms, whose slope is the field. In a polar (001) fluorite that line is fitted with a tail from each face, which falls to 31% a plane, so its field is the one that the middle would have without the faces' distortions. r²SCAN+rVV10's edges are those of a crystal that repeats the film's middle, on a Γ-centred mesh and without spin–orbit coupling. A layer's offset is null where it lacks a fifth or more of the bulk's anions.", "known_errors": "These energies have no measured values to be checked against. Faces of nearly the same energy can have very different barriers, and the search can miss a lower one. Between HfO₂, Hf₀.₅Zr₀.₅O₂ and ZrO₂ on one electrode, beyond the usual shift between those films, 30% of the barriers differed by over 0.25 eV (14% of their mean), and the worst by 2.5 eV, which can reverse the change on switching. So such a difference may come from the face that was found, and not from the film or electrode.", "numerical_checks": "The relaxation took 11 DFT points, and left a largest force of 0.029 eV/Å. A single point with spin ended with no moment over 0.05 µB.", "the_film's_bulk": {"lattice": "stress-free", "atoms_in_its_cell": 4, "that_cell's_r²SCAN+rVV10_edges_A": [3.101, 3.101, 4.968], "angles_deg": [90.0, 90.0, 120.0], "gaps_eV": {"r²SCAN+rVV10": 4.93, "PBEsol": 4.22, "LDA": 4.32, "RPBE": 4.34, "TASK": 6.01, "HSE06": 5.67}, "the_polar_phase's_r²SCAN+rVV10_polarisation_across_the_film_uC_per_cm2": 135.2, "its_PBEsol_optical_permittivity": 4.7}, "the_electrodes": {"crystal": "bcc W", "face": "W(110)", "r²SCAN+rVV10_bulk_a_b_c_A": [3.153, 3.153, 3.153], "principal_strains_to_fit_the_film_percent": [0.4, -1.7], "atomic_planes": 5, "atoms_in_its_first_plane": {"W": 6}}, "energy_to_make_it_eV": {"r²SCAN+rVV10": 5.74, "PBEsol": 5.1, "LDA": 5.58, "RPBE": 4.57, "the_methods_agree_in_sign": "yes", "PBEsol_on_a_finer_k-mesh": 5.09}, "without_the_defect": {"outcome": "It stays polar, with 102% of the bulk's polarisation across its middle.", "r²SCAN+rVV10_barriers_at_the_bottom_and_top_eV": {"for_electrons": [2.1, 2.96], "for_holes": [2.85, 1.99]}, "r²SCAN+rVV10_upward_field_MV_per_cm": 4.9}, "r²SCAN+rVV10_surroundings": {"the_emptied_site": {"height_above_the_bottom_cation_plane_A": 11.82, "its_nearest_atoms_before_A": "Al 1.89; Al 1.89; Al 1.89; Al 1.89", "and_after_A": "Al 1.94; Al 1.94; Al 1.94; Al 1.97"}, "electrons_that_the_electrode's_own_atoms_gain_at_the_bottom_and_top_by_Bader": [0.16, 0.17], "cation_planes_from_the_bottom": {"height_A": [0.0, 2.47, 4.94, 7.41, 9.89, 12.42, 14.94, 17.49], "cations'_offset_above_their_layer's_anions_A": [0.56, 0.56, 0.56, 0.56, 0.56, null, 0.67, 0.71], "that_offset_in_the_bulk_A": [0.59, 0.59, 0.59, 0.59, 0.59, 0.59, 0.59, 0.59], "states_at_the_Fermi_level_per_eV_and_cation": [0.012, 0.00099, 0.00012, 3.9e-05, 0.00014, 0.00067, 0.0044, 0.02], "cations'_mean_Bader_charge_e": [2.39, 2.4, 2.4, 2.4, 2.28, 2.17, 2.39, 2.15], "that_offset_without_the_defect_A": [0.6, 0.6, 0.6, 0.6, 0.6, 0.6, 0.6, 0.64], "the_defect's_shift_of_the_bands_against_the_Fermi_level_eV": [-0.1, -0.46, -0.82, -1.2, -1.56, -1.8, -0.92, -0.25]}}, "r²SCAN+rVV10_structure": {"formula": "N39Al40W30", "cell_A": [[0.0, 5.371, 0.0], [-7.752, 2.685, 0.0], [4.358, -1.038, 31.576]], "only_these_atoms_are_printed": "those within 4.5 Å of the defect", "the_emptied_site_x_y_z_A": [-3.03, 5.33, 11.82], "atoms_x_y_z_A": "N -6.14 3.54 9.31; N -7.68 6.22 9.31; N -1.49 0.85 9.33; N -3.03 3.54 9.33; N -4.58 6.22 9.33; Al -3.03 5.33 9.85; Al -4.59 2.65 9.89; Al -7.68 8.01 9.89; Al -1.48 2.65 9.89; Al -6.14 5.32 9.90; N -4.58 2.65 11.78; N -7.69 8.01 11.78; N -1.49 2.65 11.78; N -6.13 5.32 11.79; Al -1.43 0.87 12.42; Al -3.03 3.49 12.42; Al -7.68 6.23 12.42; Al -6.14 3.54 12.43; Al -4.63 6.25 12.43; N -1.48 0.84 14.26; N -3.03 3.55 14.26; N -4.57 6.22 14.27; N -7.68 6.22 14.28; N -6.14 3.54 14.29; Al -1.48 2.64 14.92; Al -4.60 2.66 14.94; Al -6.13 5.33 14.94; Al -3.02 5.33 14.94; Al -7.68 8.00 14.96"}, "run_times": ["r²SCAN+rVV10 relaxation of the film's bulk crystal in VASP (4 atoms): 126 s on 32 vCPUs (AMD EPYC).", "r²SCAN+rVV10, PBEsol, LDA, RPBE, TASK band edges of the film's bulk crystal in VASP (4 atoms): 22 s on 32 vCPUs (AMD EPYC).", "HSE06 band edges of the film's bulk crystal in VASP (4 atoms): 49 s on 32 vCPUs (AMD EPYC).", "r²SCAN+rVV10 Berry phases and PBEsol optical permittivity of the film's bulk crystal in VASP (4 atoms): 206 s on 32 vCPUs (Intel Xeon).", "r²SCAN+rVV10 relaxation of an electrode's bulk crystal in VASP (2 atoms): 181 s on 16 vCPUs (AMD EPYC).", "r²SCAN+rVV10 relaxation and single points of a molecule in VASP (2 atoms): 178 s on 16 vCPUs (AMD EPYC).", "search for an interface's structure with the learned potential PET-MAD, 2 runs (70 atoms): 267 to 403 s each on 32 vCPUs (AMD EPYC).", "first relaxation of a capacitor with the learned potential PET-MAD, 3 runs (90 to 110 atoms): 15 to 25 s each on 8 vCPUs (AMD EPYC, Intel Xeon).", "r²SCAN+rVV10 relaxation of a capacitor in VASP, with steps from PET-MAD, 6 runs (90 to 110 atoms): 785 to 2,093 s each on 32 vCPUs (AMD EPYC, Intel Xeon).", "search for a defect's site with the learned potential PET-MAD (110 atoms): 59 s on 32 vCPUs (AMD EPYC).", "r²SCAN+rVV10 single point of a capacitor in VASP, with Bader charges by critic2, 2 runs (109 to 110 atoms): 384 to 388 s each on 32 vCPUs (AMD EPYC, Intel Xeon).", "PBEsol, LDA, RPBE single points of a capacitor in VASP, 2 runs (109 to 110 atoms): 266 to 363 s each on 32 vCPUs (AMD EPYC).", "PBEsol single point of a capacitor in VASP, 2 runs (109 to 110 atoms): 301 to 322 s each on 32 vCPUs (AMD EPYC).", "r²SCAN+rVV10 single point of a capacitor with spin in VASP, 2 runs (109 to 110 atoms): 671 to 674 s each on 32 vCPUs (AMD EPYC).", "TASK single point of a capacitor in VASP (110 atoms): 414 s on 32 vCPUs (AMD EPYC).", "r²SCAN+rVV10 band edges and Berry phase of a crystal that repeats the film's middle in VASP (4 atoms): 57 s on 32 vCPUs (AMD EPYC)."]}